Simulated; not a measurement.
{"series": "Adsorption of GeH4 on Si(111)", "what_changes": "how the surface is ended", "about": "These values are gathered from the members' own records, and the series may have further members that aren't given here. A pair of members is compared in the methods that have both. The methods disagree on it if two put it in opposite orders, each by more than any stated margin, and it's otherwise too close to tell if one is within that margin. Signs are counted likewise. A percentage is null where the mean size is within the margin. Agreement between methods doesn't show that they're right.", "quantities": [{"quantity": "adsorption energy, in eV", "methods_and_checks": ["Plane-wave PAW DFT, with one adsorbate in a periodic slab's cell. A learned potential proposed the poses, r²SCAN+rVV10 relaxed the best, and the other functionals took its lowest structure, which they relaxed again on metals and left as it was elsewhere, so another form may be lower in them. Each value is for the lowest structure found in which the adsorbate stays whole, counted from the clean slab and the free adsorbate, and is negative for binding. A member that reacted in every start, or in effect in its lowest structure, is missing. Reactions weren't searched for and no barrier was calculated, so a member with no remark on a lower product may be only metastable too. Members can also differ in their cell, as each one's coverage shows, and unlike surfaces in their slab's thickness and in how fully they're ended."], "members": [{"member": "Si(111), with one CH₃ on each top Si atom", "note": "0.9 per nm²; no bond to the surface; its class is unchecked against measurements", "r²SCAN+rVV10": -0.15, "rev-vdW-DF2": -0.14, "RPBE-D3": -0.15, "HSE06-D3": -0.19, "ωB97M-V": -0.18}, {"member": "Si(111), with one Cl on each top Si atom", "note": "0.9 per nm²; no bond to the surface; its class is unchecked against measurements", "r²SCAN+rVV10": -0.14, "rev-vdW-DF2": -0.14, "RPBE-D3": -0.15, "HSE06-D3": -0.19, "ωB97M-V": -0.17}, {"member": "Si(111), with one H on each top Si atom", "note": "0.9 per nm²; no bond to the surface; its class is unchecked against measurements", "r²SCAN+rVV10": -0.12, "rev-vdW-DF2": -0.14, "RPBE-D3": -0.15, "HSE06-D3": -0.22, "ωB97M-V": -0.18}], "agreement": {"margin": 0.05, "all methods": {"on_each_member's_sign": {"agree": 3, "disagree": 0}, "on_each_pair's_order": {"agree": 0, "disagree": 0, "too_close_to_tell": 3}}, "rev-vdW-DF2 against r²SCAN+rVV10": {"on_each_member's_sign": {"agree": 3, "disagree": 0}, "on_each_pair's_order": {"agree": 0, "disagree": 0, "too_close_to_tell": 3}, "mean_difference": -0.00333, "mean_absolute_difference_as_percent_of_the_mean_size": 7.3, "mean_absolute_difference_in_changes_between_members_as_percent_of_their_mean_size": null}, "RPBE-D3 against r²SCAN+rVV10": {"on_each_member's_sign": {"agree": 3, "disagree": 0}, "on_each_pair's_order": {"agree": 0, "disagree": 0, "too_close_to_tell": 3}, "mean_difference": -0.0133, "mean_absolute_difference_as_percent_of_the_mean_size": 9.8, "mean_absolute_difference_in_changes_between_members_as_percent_of_their_mean_size": null}, "HSE06-D3 against r²SCAN+rVV10": {"on_each_member's_sign": {"agree": 3, "disagree": 0}, "on_each_pair's_order": {"agree": 0, "disagree": 0, "too_close_to_tell": 3}, "mean_difference": -0.0633, "mean_absolute_difference_as_percent_of_the_mean_size": 46.3, "mean_absolute_difference_in_changes_between_members_as_percent_of_their_mean_size": null}, "ωB97M-V against r²SCAN+rVV10": {"on_each_member's_sign": {"agree": 3, "disagree": 0}, "on_each_pair's_order": {"agree": 0, "disagree": 0, "too_close_to_tell": 3}, "mean_difference": -0.04, "mean_absolute_difference_as_percent_of_the_mean_size": 29.3, "mean_absolute_difference_in_changes_between_members_as_percent_of_their_mean_size": null}}}]}